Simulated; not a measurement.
{"property": "local vibrational modes of a defect", "host": "rock-salt MgO", "formula": "MgO", "defect": "a vacancy of Mg paired with an interstitial H", "symbol": "v_Mg–H_i", "charge": "-1", "space_group_of_the_host": "Fm-3m", "series": ["Local modes of an interstitial H paired with another defect, in rock-salt MgO", "Local modes of v_Mg–H_i in rock-salt MgO, by charge", "Local modes of v_Mg–H_i(-1) across hosts"], "method": "Every value is calculated by DFT, and not measured, in the plane-wave PAW program VASP 6.6.1, and is in the meta-GGA r²SCAN unless it's under another method's name. The cell has 78 sites, on the lattice of r²SCAN in our DFT code, with one mean-value k-point, a cutoff of 500 eV and the PAW files H_GW, Mg and O_GW_new. Its charge has a uniform background, and its forces no correction for that. Each run began with a rough one in PBEsol, from neutral atoms, whose mismatch in charge can set off a BRMIX warning there. The form and spin that it starts from were the lowest at this charge in HSE06, in a search of many sites, shapes and spins in our DFT code, on an earlier build, in which this charge is stable for some Fermi levels. That leaves out states whose carrier spreads into the host's bands. Such a search misses a lower form in about 4% of cases. r²SCAN relaxed that start, and moved the light atom (H#1) by ±0.02 Å along three axes. The other force constants began as the perfect supercell's in r²SCAN, with guessed springs for new bonds. Those that a local mode needs were then calculated, by further moves along it, until at least 95% of it lay along calculated moves. That analysis is by our own code. To compare methods, the screened hybrid HSE06 and the GGAs PBEsol and RPBE were each set to relax the defect in that cell, and to move it there along the highest of those modes, up to three (only the highest of a degenerate set), allowing for a small change in their shape. All keep that one lattice. Each method's own would change its values. A stretch's anharmonic levels solve Schrödinger's equation on r²SCAN's curve along that mode alone. That leaves out its coupling to bends, rotation and the neighbours' own motion, which matters most for H between two atoms or in a strong hydrogen bond. There is no dispersion term, spin–orbit coupling, temperature or zero-point expansion of the lattice.", "lab_check": "For modes of H, r²SCAN passed a check against 43 measured lines, mostly stretches, in Si, Ge, III–V and II–VI compounds and oxides. Taking the anharmonic fundamental where one is given, it was 3.3% off on average and 12% at worst, and its changes between defects in one host were 15% off, with the right sign in all 61 that were over 3%. Ten of those stretches have only a harmonic value, which was 5% too high on average. With the same anharmonic shifts, HSE06 was about 4% off (mostly too high), PBEsol 6% (mostly too low) and RPBE 3%. Over both H and heavier atoms, 45 isotope shifts were 4.6% off. Most of the measured lines were read in abstracts, reviews and tables, and no mode in a gap of the host's bands was among them.", "known_error": "In 95 defects in oxides, nitrides and other crystals with wide gaps, a cell of about twice this size changed local modes by 0.5% on average and 2.6% at most, but for one that relaxed otherwise. A 2×2×2 k-mesh changed those of about 120 defects by 0.2% on average and 3% at most. Harder PAW files at 950 eV changed 115 defects' modes by 0.5% on average and 7% at most. Moving every atom changed three defects' by at most 0.2%. A mode near a band's edge can count as local in one cell and not in another, and one can be missed if it's weakly localised, above all in a gap, or if it lies mostly on a displaced neighbour. Under 1,000 cm⁻¹ HSE06's values, which come from its forces, are now and then rough. ", "definitions": "A local mode here lies outside the perfect crystal's phonon bands (over 1% above their top, or in a gap and 2.5% clear of them), and has at least 30% of its kinetic energy on the light atoms and their neighbours. The defect's other atoms may have modes of their own, which are given apart, and only where they were calculated and lie over 2% above the bands. The point group is that of the atoms within about 3 Å of the defect, to 0.05 Å. Modes that it makes degenerate are given as one, at their mean, since the cell's shape and its k-points can split them, and can lower the point group too. Wavenumbers are harmonic unless they're called anharmonic, and are for each element's commonest isotope. Whether a mode shows in infrared absorption or Raman scattering isn't calculated. A light atom's force constants and own wavenumbers are with every other atom held, along its three principal axes, and aren't lines of a spectrum. Its quartiles are those of the wavenumbers among which its kinetic energy along that axis is shared once all atoms move. Inside the host's bands these are rough, since they rest mostly on the perfect crystal's force constants, and are no sharp lines. A small v is a vacancy.", "structure_in_r²SCAN": {"shape": "One H lies between the sites, with 1 O at 0.98 Å. A 6-fold site of Mg is empty, 1.04 Å from the H.", "point_group": "C4v", "atoms_Å": {"H#1": "0.000 0.000 0.000", "O#2": "0.000 0.000 -0.983", "O#3": "2.220 -0.001 1.014"}, "largest_force_left_eV/Å": 0.004}, "electrons_in_r²SCAN": {"net_spin_μB": 0, "least_gap_within_one_spin_at_the_k_point_eV": 6.23, "energies_of_other_net_spins_above_it_unrelaxed_eV": {"2 μB": 6.3}}, "top_of_the_host's_phonon_bands_in_r²SCAN": "703 cm⁻¹, from the force constants of a perfect cell of 160 sites. Those lack the long-range field of the longest longitudinal optical waves, which may lie higher, or in a gap. Without that field a gap among the optical bands can also close, and a mode in it then isn't listed.", "local_modes": [{"r²SCAN_wavenumber_cm⁻¹": 3470, "degeneracy": 1, "lies": "394% above the host's phonon bands", "motion": "It mainly stretches O#2–H#1.", "shares_of_its_kinetic_energy": {"H#1": 0.94, "O#2": 0.06}, "moves_for_a_longest_of_1": {"H#1": "0.00 0.00 1.00", "O#2": "0.00 0.00 -0.06"}, "changes_of_bonds_with_those_moves": {"H#1–O#2": 1.06}, "direction_of_H#1's_move": "0° from a ⟨100⟩ direction", "isotopes_in_r²SCAN": [{"change": "D in place of H at H#1", "wavenumber_cm⁻¹": 2525, "shift_cm⁻¹": -945.1, "ratio_of_H's_to_D's": 1.374}, {"change": "¹⁸O in place of ¹⁶O at O#2", "wavenumber_cm⁻¹": 3459, "shift_cm⁻¹": -11.1}], "anharmonic_in_r²SCAN": {"fundamental_cm⁻¹": 3285, "change_from_the_harmonic_%": -5.3, "first_overtone_cm⁻¹": 6381, "fundamental_with_D_cm⁻¹": 2428, "ratio_of_H's_to_D's": 1.353, "change_in_O#2–H#1_in_Å_and_energy_in_eV": ["-0.258 2.835", "-0.129 0.482", "0.000 0.000", "0.129 0.259", "0.258 0.785", "0.387 1.360", "0.515 1.890"]}, "by_method_cm⁻¹": {"r²SCAN": 3470, "HSE06": 3552, "PBEsol": 3301, "RPBE": 3393}, "methods'_range_as_%_of_their_mean": 7.3}, {"r²SCAN_wavenumber_cm⁻¹": 850, "degeneracy": 2, "split_in_this_cell_into_cm⁻¹": [852, 849], "lies": "21% above the host's phonon bands", "motion": "H#1 moves across its bond to O#2: a bend, or wag.", "shares_of_its_kinetic_energy": {"H#1": 0.85, "O#2": 0.03}, "isotopes_in_r²SCAN": [{"change": "D in place of H at H#1", "no_value": "It then mixes with other modes, or no longer counts as local."}], "by_method_cm⁻¹": {"r²SCAN": 852, "HSE06": 857, "PBEsol": 809, "RPBE": 817}, "methods'_range_as_%_of_their_mean": 5.7}], "light_atoms_in_r²SCAN": [{"atom": "H#1", "neighbours_Å": {"O#2": 0.983}, "nearest_N_O_or_F_that_it_faces": "O#3, at 2.44 Å from it and 2.99 Å from O#2, with an angle of 115° at the H", "principal_axes": [{"axis": "0.00 0.00 1.00", "force_constant_eV/Å²": 42.1, "own_wavenumber_cm⁻¹": 3370, "quartiles_cm⁻¹": [3470, 3470, 3470]}, {"axis": "-0.28 0.96 0.00", "force_constant_eV/Å²": 2.41, "own_wavenumber_cm⁻¹": 806, "quartiles_cm⁻¹": [850, 850, 850]}, {"axis": "0.96 0.28 0.00", "force_constant_eV/Å²": 2.39, "own_wavenumber_cm⁻¹": 803, "quartiles_cm⁻¹": [850, 850, 850]}], "harmonic_zero_point_energy_saved_by_D_meV": 88}], "bonds_by_method_Å": {"H#1–O#2": {"r²SCAN": 0.983, "HSE06": 0.978, "PBEsol": 0.999, "RPBE": 0.989}, "H#1···O#3": {"r²SCAN": 2.44, "HSE06": 2.442, "PBEsol": 2.424, "RPBE": 2.419}}, "host_crystal": {"primitive_cell_Å": ["2.1019 -2.1019 0.0000", "-2.1019 0.0000 -2.1019", "2.1019 2.1019 0.0000"], "supercell_matrices": {"78 sites": [[-1, 3, 1], [1, 3, 4], [4, 3, 2]]}}, "run_times": ["r²SCAN relaxation, force constants and local modes, in VASP, in the small cell (78 atoms): 1,037 s on 16 vCPUs (AMD EPYC).", "HSE06 relaxation and displacements, in VASP, in the small cell (78 atoms): 472 s on 32 vCPUs (AMD EPYC).", "PBEsol relaxation and displacements, in VASP, in the small cell (78 atoms): 213 s on 16 vCPUs (AMD EPYC).", "RPBE relaxation and displacements, in VASP, in the small cell (78 atoms): 178 s on 16 vCPUs (AMD EPYC).", "r²SCAN single point at another spin, in VASP, in the small cell (78 atoms): 172 s on 16 vCPUs (AMD EPYC)."]}